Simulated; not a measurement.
{"property": "how strain changes a point defect's energies", "host": "zinc-blende InP", "formula": "InP", "defect": "O on a site of P paired with O on a site of P", "symbol": "O_P–O_P", "method": "Plane-wave PAW DFT, in a supercell of 256 sites with one k-point away from Γ, Gaussian smearing of 0.01 eV and no symmetry, at 0 K and without vibrations, dispersion or spin–orbit coupling. Each charge starts from its own lowest site, structure and spin, which a search of many sites, rebonded shapes and random moves had found in r²SCAN and HSE06, without strain and with an older build. HSE06 relaxed the atoms to 0.005 eV/Å without strain, and to 0.01 at each strain of the series. DD-r²SCAN and r²SCAN each moved the atoms again, without strain. Each method has its own lattice and elastic constants, and its cutoff's middle is 510 eV in HSE06, 570 eV in DD-r²SCAN and 570 eV in r²SCAN. DD-r²SCAN is a dielectric-dependent global hybrid on r²SCAN, whose 10.3% of exact exchange is the inverse of r²SCAN's optical permittivity. Each relaxed cell was searched for lower electronic states. A strained one starts from the unstrained structure and magnetic order, so another form may come lower under strain. Dipoles come from the stress less the perfect supercell's, averaged over the defect's own symmetry. Charged formation energies have Kumagai and Oba's correction, with r²SCAN's static permittivity and its slope in the strain. Their dipoles take the band edge's own slope, in place of the program's estimated offset.", "known_error": "Against measurements, and as a share of their mean size, HSE06 missed the volumes of 12 dopants in Si, Ge, GaAs and diamond by 20% on average, the pressure shifts of 16 levels in Si, Ge, GaAs and InP by 19%, and the traceless dipoles of 6 defects in Si and diamond by 26%, with every clear sign right. Most of those levels' shifts are largely the band's own. No other host was checked, and so no oxide or nitride.", "definitions": "Strain and stress are positive in tension. The conventional cell's a lies along x and its b in the plane of x and y, and tensors are listed as xx, yy, zz, yz, xz and xy. The elastic dipole is minus the formation energy's slope in the strain, with the atoms' chemical potentials fixed. The relaxation volume is that energy's slope in the pressure, where 1 Å³ is 6.24 meV/GPa. It's the crystal's change of volume at a fixed number of sites. An atom's listed neighbours are only its nearest, and may leave out bonds that are over about a tenth longer. A charged defect's values depend on where its electrons go, and have the Fermi level tied to the valence band's top unless they name the conduction band. Where a strain splits either edge, dipoles and slopes take its mean, while the series takes the highest valence state and the lowest conduction one. Under biaxial strain the crystal is a film on the named plane with a free face, and under uniaxial stress a bar along the named direction with free sides, both by linear elasticity. Slopes are for the printed orientation under each equivalent plane or direction. The series takes at each sign the one that lowers the energy most, as if the defect could turn. Each charge is oriented and turned by itself, so the difference of two charges' printed slopes needn't be a level's.", "notes": [], "host_crystal": {"space_group": "F-43m", "a_b_c_Å": {"HSE06": [5.902, 5.902, 5.902], "DD-r²SCAN": [5.892, 5.892, 5.892], "r²SCAN": [5.907, 5.907, 5.907]}, "volume_per_atom_Å3": {"HSE06": 25.7, "DD-r²SCAN": 25.57, "r²SCAN": 25.76}, "bulk_modulus_GPa": {"HSE06": 69, "DD-r²SCAN": 71, "r²SCAN": 68}, "elastic_constants_in_HSE06_GPa": {"C11": 100, "C12": 54, "C44": 47}, "band_gap_eV": {"HSE06": 1.36, "DD-r²SCAN": 1.53, "r²SCAN": 1.03}, "gap_under_pressure_meV_per_GPa": {"HSE06": 88.6, "DD-r²SCAN": 87.6, "r²SCAN": 85.4}, "dipole_to_add_per_unit_charge_for_the_conduction_band_in_HSE06_eV": [6.1, 6.1, 6.1, 0.0, 0.0, 0.0]}, "states": [{"charge": 2, "net_spin_μB": 0, "structure_in_HSE06": {"point_group_within_0.04_Å": "mm2", "in_words": "One O has 3 In at 2.17 to 2.21 Å, and lies 0.51 Å from a site of P, which in the perfect crystal has 4 neighbours at a mean 2.56 Å. A second has the same distances. The host's other largest moves are In by 0.45 Å, In by 0.45 Å and In by 0.40 Å.", "nearest_atoms_Å": ["O 1.18 0.00 -1.18", "O -1.18 0.00 1.18", "In 0.00 -1.38 0.00", "In 0.10 1.10 -2.76", "In 2.76 1.10 -0.10", "In -2.76 1.10 0.10", "In -0.10 1.10 2.76", "In -3.22 -2.03 3.22", "In 3.22 -2.03 -3.22"]}, "Bader_charges_and_volumes_in_HSE06": "O -1.29 e and 19.1 Å³; O -1.29 e and 19.1 Å³; the perfect host's In +0.99 e and 21.4 Å³; the perfect host's P -0.99 e and 30.0 Å³", "elastic_dipole_eV": {"HSE06": [-8.1, -9.0, -8.1, 0.0, -5.8, 0.0], "DD-r²SCAN": [-9.0, -10.1, -9.0, 0.0, -5.3, 0.0], "r²SCAN": [-8.8, -9.9, -8.8, 0.0, -4.9, 0.0]}, "relaxation_volume_Å3": {"HSE06": -19.4, "DD-r²SCAN": -21.1, "r²SCAN": -21.5}, "relaxation_volume_with_the_Fermi_level_at_the_conduction_band_Å3": {"HSE06": 8.9, "DD-r²SCAN": 7.0, "r²SCAN": 5.9}, "slopes_of_the_formation_energy": {"meV_per_%_of_biaxial_strain": {"(0 0 1), (1 0 0)": {"HSE06": 85, "DD-r²SCAN": 92, "r²SCAN": 91}, "(0 1 0)": {"HSE06": 65, "DD-r²SCAN": 71, "r²SCAN": 69}}, "meV_per_%_of_strain_under_uniaxial_stress": {"[1 1 0], [1 -1 0], [0 1 1], [0 1 -1]": {"HSE06": 42, "DD-r²SCAN": 46, "r²SCAN": 45}, "[1 0 -1]": {"HSE06": -26, "DD-r²SCAN": -18, "r²SCAN": -15}, "[1 0 1]": {"HSE06": 90, "DD-r²SCAN": 88, "r²SCAN": 83}}}}, {"charge": 0, "net_spin_μB": 0, "structure_in_HSE06": {"point_group_within_0.04_Å": "mm2", "in_words": "One O has 3 In at 2.18 to 2.20 Å, and lies 0.54 Å from a site of P, which in the perfect crystal has 4 neighbours at a mean 2.56 Å. A second has the same distances. The host's other largest moves are In by 0.51 Å.", "nearest_atoms_Å": ["O -1.82 -1.82 0.00", "O 1.82 1.82 0.00", "In -2.92 -2.92 1.52", "In 2.92 2.92 1.52", "In 0.20 2.83 -1.11", "In -0.20 -2.83 -1.11", "In 2.83 0.20 -1.11", "In -2.83 -0.20 -1.11", "In 0.00 0.00 1.19"]}, "Bader_charges_and_volumes_in_HSE06": "O -1.29 e and 16.9 Å³; O -1.29 e and 16.9 Å³", "elastic_dipole_eV": {"HSE06": [-14.7, -14.7, -15.9, 0.0, 0.0, 6.0], "DD-r²SCAN": [-15.4, -15.4, -16.5, 0.0, 0.0, 5.9], "r²SCAN": [-14.9, -14.9, -16.1, 0.0, 0.0, 5.5]}, "relaxation_volume_Å3": {"HSE06": -35.0, "DD-r²SCAN": -35.4, "r²SCAN": -35.9}, "slopes_of_the_formation_energy": {"meV_per_%_of_biaxial_strain": {"(0 0 1)": {"HSE06": 125, "DD-r²SCAN": 127, "r²SCAN": 122}, "(0 1 0), (1 0 0)": {"HSE06": 149, "DD-r²SCAN": 151, "r²SCAN": 147}}, "meV_per_%_of_strain_under_uniaxial_stress": {"[1 1 0]": {"HSE06": 1, "DD-r²SCAN": 3, "r²SCAN": 5}, "[1 -1 0]": {"HSE06": 122, "DD-r²SCAN": 123, "r²SCAN": 116}, "[1 0 -1], [0 1 1], [0 1 -1], [1 0 1]": {"HSE06": 74, "DD-r²SCAN": 75, "r²SCAN": 73}}}}], "levels": [{"transition": "(+2/0)", "above_the_valence_band_eV": {"HSE06": 0.66, "DD-r²SCAN": 0.63, "r²SCAN": 0.37}, "growth_of_its_distance_from_the_valence_band_meV_per_GPa": {"HSE06": -48, "DD-r²SCAN": -45, "r²SCAN": -45}, "growth_of_its_distance_from_the_conduction_band_meV_per_GPa": {"HSE06": 137, "DD-r²SCAN": 132, "r²SCAN": 130}}], "agreement_of_the_methods": "Each of the defect's volumes and slopes has 3 methods. Of the 14 that aren't close to zero, they agree on every sign, and their range is a median 8% of the largest size. They agree on the order of the charges' volumes.", "series_in_HSE06": {"hydrostatic_pressure": {"volume_change_%": [-1.5, 0.0, 1.5], "pressure_GPa": [1.08, 0.0, -1.0], "band_gap_eV": [1.456, 1.364, 1.272], "charge_+2": {"change_in_formation_energy_meV": [-134, 0, 118], "the_same_at_the_conduction_band_meV": [50, 0, -67], "mean_distance_from_O_to_its_3_nearest_In_Å": [2.19, 2.193, 2.199]}, "charge_0": {"change_in_formation_energy_meV": [-235, 0, 218], "mean_distance_from_O_to_its_3_nearest_In_Å": [2.187, 2.195, 2.203]}, "(+2/0)_above_the_valence_band_eV": [0.612, 0.663, 0.713]}, "biaxial_strain_on_(0 0 1)_unless_another_is_named": {"strain_%": [-2.0, -1.0, 0.0, 1.0, 2.0], "stress_GPa": [-2.05, -0.99, 0.0, 0.94, 1.82], "volume_change_per_unit_strain": 0.93, "band_gap_eV": [1.398, 1.384, 1.364, 1.24, 1.119], "rise_of_the_valence_top_beyond_its_mean_slope_meV": [75, 36, 0, 66, 127], "what_spin–orbit_coupling_would_add_to_that_rise_meV": [-3, -2, 0, -21, -28], "charge_+2": {"plane": ["(0 0 1)", "(0 0 1)", null, "(0 1 0)", "(0 1 0)"], "change_in_formation_energy_meV": [-62, -23, 0, 188, 351], "the_same_at_the_conduction_band_meV": [6, 17, 0, -60, -140], "mean_distance_from_O_to_its_3_nearest_In_Å": [2.189, 2.191, 2.193, 2.197, 2.201]}, "charge_0": {"plane": ["(0 1 0)", "(0 1 0)", null, "(0 0 1)", "(0 0 1)"], "change_in_formation_energy_meV": [-347, -161, 0, 119, 228], "mean_distance_from_O_to_its_3_nearest_In_Å": [2.185, 2.19, 2.195, 2.2, 2.206]}, "(+2/0)_above_the_valence_band_eV": [0.52, 0.594, 0.663, 0.629, 0.602]}, "uniaxial_stress_along_[1 1 0]_unless_another_is_named": {"strain_%": [-1.0, 0.0, 1.0], "stress_GPa": [-0.97, 0.0, 0.94], "volume_change_per_unit_strain": 0.46, "band_gap_eV": [1.339, 1.364, 1.302], "rise_of_the_valence_top_beyond_its_mean_slope_meV": [51, 0, 32], "what_spin–orbit_coupling_would_add_to_that_rise_meV": [-18, 0, -8], "charge_+2": {"direction": ["[1 0 1]", null, "[1 0 -1]"], "change_in_formation_energy_meV": [11, 0, 32], "the_same_at_the_conduction_band_meV": [-40, 0, -92], "mean_distance_from_O_to_its_3_nearest_In_Å": [2.188, 2.193, 2.191]}, "charge_0": {"direction": ["[1 -1 0]", null, "[1 1 0]"], "change_in_formation_energy_meV": [-125, 0, -1], "mean_distance_from_O_to_its_3_nearest_In_Å": [2.189, 2.195, 2.194]}, "(+2/0)_above_the_valence_band_eV": [0.595, 0.663, 0.646]}}, "run_times": ["HSE06 relaxation and search for lower states of the perfect supercell, in the DFT code (256 atoms): 87 s on one H200.", "HSE06 relaxation and search for lower states, in the DFT code, 2 runs (256 atoms): 105 to 110 s each on one H200.", "HSE06 relaxations and searches for lower states under strain of the perfect supercell, in the DFT code, 6 runs (256 atoms): 165 to 314 s each on one H200.", "HSE06 relaxations and searches for lower states under strain, in the DFT code, 2 runs (256 atoms): 729 to 756 s each on one H200.", "HSE06 relaxations and searches for lower states under strain of the perfect supercell, in the DFT code (256 atoms): 186 s on one H100.", "DD-r²SCAN relaxation and search for lower states of the perfect supercell, in the DFT code (256 atoms): 119 s on one H200.", "DD-r²SCAN relaxation and search for lower states, in the DFT code, 2 runs (256 atoms): 129 to 142 s each on one H200.", "r²SCAN relaxation and search for lower states of the perfect supercell, in the DFT code (256 atoms): 238 s on 32 vCPUs (AMD EPYC).", "r²SCAN relaxation and search for lower states, in the DFT code, 2 runs (256 atoms): 424 to 469 s each on 32 vCPUs (AMD EPYC)."]}